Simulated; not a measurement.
{"formula": "ScMn4As2", "space_group": "P4_2/mnm", "property": "Bader charges", "method": {"name": "r²SCAN, with Bader's analysis of the density", "program": "our DFT code", "known_error": "In our tests on over 100 crystals, our DFT code's and VASP's mean charges of an element differed by 0.01 e in the median, and by about 0.3 e at most, in perchlorates, where our DFT code's match a calculation with all the electrons."}, "notes": ["A Bader charge is not an oxidation state: in a salt it's usually smaller, and in an alloy it also counts how the atoms share the space.", "Our own script averages the atoms' charges, and gives any maximum of the density on a bond between two like atoms of a non-metal or metalloid to those atoms.", "Electrons between the atoms, as in an electride, count as an atom's unless the density has a maximum there.", "The remaining notes are on the crystal's structure and ground state.", "r²SCAN can give a metal moments that are too large, or that the real one lacks, and can choose the wrong order.", "r²SCAN's large moments on Mn made several metals' volumes over 5% too large in our tests."], "structure": {"cell": {"a": 7.449, "c": 3.892}, "sites": [["Sc", "2a", 0, 0, 0], ["Mn", "8i", 0.1495, 0.5944, 0], ["As", "4f", 0.3012, 0.3012, 0]], "relaxed_in": "r²SCAN", "starting_structure": "a guess, made by putting other elements into another crystal's structure, and relaxing or resizing it with learned potentials"}, "values": {"mean_charges_e": {"Sc": 1.55, "Mn": 0.32, "As": -1.42}, "mean_basin_volumes_Å3": {"Sc": 12.0, "Mn": 13.0, "As": 22.0}}, "ground_state": {"method": "r²SCAN", "program": "our DFT code", "energy_above_hull_meV_per_atom": 105, "magnetic_order": "antiferromagnetic"}, "run_times": {"this_property": ["Our DFT code, r²SCAN single point with Bader charges (14 atoms, 400 k-points, spin-polarised): 71 s on 16 vCPUs (Intel Xeon)."]}}